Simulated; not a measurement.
{"formula": "RaFe2S4", "space_group": "I4/m", "property": "magnetic ground state among collinear orders", "method": {"name": "r²SCAN", "program": "dft", "known_error": "On insulators without a U in our tests, it told rightly whether a magnet has a net moment or is an antiferromagnet in 124 of 135, missed measured ordered moments by 0.4 μB on average, and gave an order to 9 of 22 that really have none."}, "notes": ["The moments are spins alone, and a site's is that within a sphere whose radius is about 0.4 of its atom's shortest bond.", "The values with spin–orbit coupling rest on a further run, with no atom moved and the spins started along c. All the others leave it out.", "Nearly all the compounds of Ra from which the hull is built are copies of like elements' compounds, so a missing competing phase is likelier than usual."], "caution": "Some of these results are doubtful; see the notes after them.", "structure": {"cell": {"a": 7.871, "c": 5.35}, "sites": [["Ra", "2a", 0, 0, 0], ["Fe", "4d", 0, 0.5, 0.25], ["S", "8h", 0.1944, 0.3861, 0]], "relaxed_in": "r²SCAN", "starting_structure": "a guess, made by putting other elements into another crystal's structure, with its cell estimated from like compounds, by learned potentials and a fit to DFT's volumes"}, "values": {"magnetic_order": "antiferromagnetic", "kind_of_order_is_decided_in_this_method": true, "net_moment_μB_per_formula_unit": 0.0, "site_moments_μB": {"Fe": [3.17, -3.17]}, "with_spin_orbit": {"sizes_of_spin_moments_μB": {"Fe": 3.17}}, "without_it_on_the_same_k_points": {"sizes_of_spin_moments_μB": {"Fe": 3.17}}, "list_of_orders": [{"order": "the ground state's order (spins opposed in all of the Fe–Fe pairs at 2.68 Å and all at 5.57 Å)", "energy_meV_per_magnetic_atom": -601}, {"order": "spins opposed in all of the Fe–Fe pairs at 2.68 Å and none at 5.57 Å", "energy_meV_per_magnetic_atom": -589}, {"order": "spins opposed in half of the Fe–Fe pairs at 2.68 Å and half at 5.57 Å", "energy_meV_per_magnetic_atom": -178}, {"order": "parallel spins", "energy_meV_per_magnetic_atom": 0}]}, "ground_state": {"method": "r²SCAN", "program": "dft", "energy_above_hull_meV_per_atom": 0}, "notes_on_the_results": {"notes": ["By their coarse meshes of k-points, the list's energies can be several meV off.", "Spins are opposed in all of the Fe–Fe pairs at 2.68 Å. The spins form alternating (101) layers, 2.2 Å apart.", "This is the lowest state found from 20 collinear starts. The list's distances and energies, per Fe, are from rougher runs with fewer k-points, on one structure close to the final one. With the two compared states relaxed and with the full k-points, this state lies 588 meV per Fe below parallel spins. The list leaves out further states, from +29 up. In the list, the states at −178 and 0 are metals.", "Parallel spins stay a metal, where this order has a gap. They may have missed a filling of the orbitals that would give them one too, so the difference between the two may not be a coupling of the spins.", "Without a U, the gap in r²SCAN of a compound with moments on an open d shell can be several times too narrow."]}}